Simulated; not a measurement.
{"series": "The size of Hg on a site of In in crystals with a gap, at the charge -1", "what_changes": "the host", "about": "These values are gathered from the members' own records, and the series may have further members that aren't given here. A pair of members is compared in the methods that have both. The methods disagree on it if two put it in opposite orders, each by more than any stated margin, and it's otherwise too close to tell if one is within that margin. Signs are counted likewise. A percentage is null where the mean size is within the margin. Agreement between methods doesn't show that they're right.", "quantities": [{"quantity": "the relaxation volume with the Fermi level tied to the valence band's edge, in Å³", "methods_and_checks": ["Plane-wave PAW DFT, from supercells' stresses, with each method on its own lattice. Against measurements, and as a share of their mean size, HSE06 missed the volumes of 12 dopants in Si, Ge, GaAs and diamond by 20% on average, the pressure shifts of 16 levels in Si, Ge, GaAs and InP by 19%, and the traceless dipoles of 6 defects in Si and diamond by 26%, with every clear sign right. Most of those levels' shifts are largely the band's own. No other host was checked, and so no oxide or nitride."], "members": [{"member": "bixbyite In2O3", "HSE06": 7.0, "DD-r²SCAN": 6.8, "r²SCAN": 6.8}, {"member": "zinc-blende InP", "HSE06": -0.7, "DD-r²SCAN": -0.9, "r²SCAN": -1.1}], "agreement": {"margin": 0.7, "all methods": {"on_each_member's_sign": {"agree": 1, "disagree": 0, "too_close_to_tell": 1}, "on_each_pair's_order": {"agree": 1, "disagree": 0}}, "DD-r²SCAN against HSE06": {"on_each_member's_sign": {"agree": 1, "disagree": 0, "too_close_to_tell": 1}, "on_each_pair's_order": {"agree": 1, "disagree": 0}, "mean_difference": -0.2, "mean_absolute_difference_as_percent_of_the_mean_size": 5.2, "mean_absolute_difference_in_changes_between_members_as_percent_of_their_mean_size": 0.0}, "r²SCAN against HSE06": {"on_each_member's_sign": {"agree": 1, "disagree": 0, "too_close_to_tell": 1}, "on_each_pair's_order": {"agree": 1, "disagree": 0}, "mean_difference": -0.3, "mean_absolute_difference_as_percent_of_the_mean_size": 7.8, "mean_absolute_difference_in_changes_between_members_as_percent_of_their_mean_size": 2.6}}}]}